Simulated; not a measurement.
{"formula": "CaMo6Te6", "space_group": "P-6", "property": "plasma frequency and Fermi velocity", "method": {"name": "r²SCAN+rVV10", "program": "The DFT code and BoltzTraP2 26.3.1", "known_error": "In our tests on 28 metals, its plasma frequencies missed the measured ones by 13% in the median and were mostly too high, most of all in the magnets Fe and FeSn, at 1.7 and 2.6 times the measured."}, "notes": ["BoltzTraP2 interpolated the bands from 11521 irreducible k-points. The sums over the Fermi surface are at 300 K, without spin–orbit coupling. The plasma frequency is Drude's, unscreened. All electrons are taken to have one mean free path λ, which isn't calculated. Correlations that make electrons heavier are left out."], "caution": "Some of these results are doubtful; see the notes after them.", "values": {"plasma_frequency_eV": 1.65, "rms_fermi_velocity_1e5_m_per_s": 4.15, "resistivity_times_mean_free_path_1e-16_ohm_m2": 103, "lowest_plasma_frequency_eV": 0.35, "highest_plasma_frequency_eV": 2.82, "resistivity_times_mean_free_path_along_best_axis_1e-16_ohm_m2": 40.0, "resistivity_times_mean_free_path_along_worst_axis_1e-16_ohm_m2": 490}, "structure": {"cell": {"a": 9.116, "c": 4.577}, "sites": [["Ca", "1a", 0, 0, 0], ["Mo", "3j", 0.1938, 0.4827, 0], ["Mo", "3k", 0.1482, 0.6234, 0.5], ["Te", "3j", 0.426, 0.3656, 0], ["Te", "3k", 0.0281, 0.273, 0.5]], "relaxed_in": "r²SCAN+rVV10", "starting_structure": "a guess, made by putting other elements into another crystal's structure, and relaxing or resizing it with learned potentials"}, "ground_state": {"method": "r²SCAN+rVV10", "program": "dft", "energy_above_hull_meV_per_atom": 1, "magnetic_order": "none"}, "notes_on_the_results": {"notes": ["The plasma frequency is 0.35 eV in the ab plane and 2.82 along c, with a root mean square of 1.65. On their own k-mesh, these sums have 0.15 states per eV and atom at the Fermi level.", "The resistivity times λ is 490 × 10⁻¹⁶ Ω m² in the ab plane and 40.0 along c, with a harmonic mean of 103.", "These figures aren't quite converged: between the two densest k-meshes that were used, the lowest, the middle and the highest plasma frequency differ by 0.00, 0.00 and 0.11 eV, and their root mean square by 4%.", "Its free electrons move almost only along one direction. Such a metal often opens a gap by a Peierls distortion, which needs a larger cell or less symmetry than the relaxation allows.", "The remaining notes are on the crystal's structure and ground state.", "The ground state's bands, in r²SCAN+rVV10, touch or overlap only slightly, and that functional can close a real gap."]}, "run_times": {"this_property": ["r²SCAN+rVV10 single point with band energies, 24 runs (13 atoms, 112 k-points): from 13 s (bands at 30 k-points) to 2.3 min (bands at 1,280 k-points) on 16 vCPUs (AMD EPYC), summing to 33 min.", "BoltzTraP2, band interpolation and Boltzmann transport, 5 runs (13 atoms): from 3 s (3 bands, 30 irreducible k-points) to 14 s (4 bands, 1,428 irreducible k-points) on 4 vCPUs (AMD EPYC), summing to 27 s.", "BoltzTraP2, band interpolation and Boltzmann transport, 2 runs (13 atoms, 4 bands): 88 s (4,089 irreducible k-points) and 8.8 min (11,521 irreducible k-points) on 32 vCPUs.", "Together these used 14 vCPU-hours."]}}